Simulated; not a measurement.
{"formula": "Ba2EuB6O12", "space_group": "R-3", "property": "magnetic ground state among collinear orders", "method": {"name": "r²SCAN", "program": "dft", "known_error": "On compounds whose moments are Eu's in our tests, it told rightly whether a magnet has a net moment or is an antiferromagnet in 40 of 65, gave a net moment to 25 of the 51 antiferromagnets, and gave moments to all 6 that have no magnetic order. Its competing phases and elements may have used any of our builds. Put on one zero, their energies agreed within 0.13 meV per atom in nine of ten, but about one magnetic run in fifty ended in another state."}, "notes": ["The moments are spins alone, and a site's is that within a sphere whose radius is about 0.4 of its atom's shortest bond.", "r²SCAN can make the volume of a compound of divalent Eu 5% too small.", "r²SCAN puts europium's filled 4f states too high, so the real gap may be much wider than r²SCAN's."], "caution": "Some of these results are doubtful; see the notes after them.", "structure": {"cell": {"a": 7.213, "c": 18.465}, "sites": [["Ba", "6c", 0, 0, 0.2046], ["Eu", "3a", 0, 0, 0], ["B", "18f", 0.0407, 0.2147, 0.5806], ["O", "18f", -0.0048, 0.7404, 0.0907], ["O", "18f", 0.0391, 0.2079, 0.4173]], "relaxed_in": "r²SCAN", "starting_structure": "a guess, made by putting other elements into another crystal's structure, and relaxing or resizing it with learned potentials"}, "values": {"magnetic_order": "ferromagnetic", "kind_of_order_is_decided_in_this_method": false, "net_moment_μB_per_formula_unit": 7.0, "magnetisation_T": 0.29, "site_moments_μB": {"Eu": 6.75}, "list_of_orders": [{"order": "parallel spins", "energy_meV_per_magnetic_atom": 0}, {"order": "spins opposed in none of the Eu–Eu pairs at 7.21 Å and all at 7.43 Å", "energy_meV_per_magnetic_atom": 0.0}, {"order": "spins opposed in 2/3 of the Eu–Eu pairs at 7.21 Å and 1/3 at 7.43 Å", "energy_meV_per_magnetic_atom": 0.1}, {"order": "spins opposed in 2/3 of the Eu–Eu pairs at 7.21 Å and 2/3 at 7.43 Å", "energy_meV_per_magnetic_atom": 0.1}]}, "ground_state": {"method": "r²SCAN", "program": "dft", "energy_above_hull_meV_per_atom": 4}, "notes_on_the_results": {"notes": ["By their coarse meshes of k-points, the list's energies can be several meV off.", "The magnetic order is undecided, since the lowest states are too close to rank with confidence. One of them has opposed spins and no net moment, and the values are for another. The spins lie 7.2 Å or more apart and hardly couple, so they would be paramagnetic at all but the lowest temperatures.", "This is the lowest state found from four collinear starts. The list's distances and energies, per Eu, are from rougher runs with fewer k-points, on the structure relaxed from parallel spins. With the full k-points, and relaxed only where that promised a gain, the best other state lies 0.1 meV per Eu higher."]}}